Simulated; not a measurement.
{"property": "energy of slip along a plane", "host": "Au", "host_structure": "fcc", "slip": "slip by 1/6[1 1 -2] on (1 1 1)", "series": ["The slip by 1/6[1 1 -2] on (1 1 1) in fcc crystals", "Slip in fcc Au"], "definition": "It's the generalised stacking-fault energy: the excess over the perfect crystal, for each unit of area, as the crystal above a plane slips on that below. Its highest value is the unstable fault energy, and isn't a dislocation's Peierls barrier. On the straight path the atoms and the cell relax only along the normal. No atom relaxes along the vector, and the plane keeps its smallest cell, so a lower route may exist.", "method": "r²SCAN, with plane waves and PAW, in a leaning periodic cell of 9 atoms with no vacuum, and one slip plane in its 21 Å. The learned potential PET-MAD mapped 77 shifts, up to 0.6 Å to either side of the straight path. It found no route over 4% lower, and r²SCAN's top fell by under 2% when it was shaken and freed sideways. The plane waves faded out smoothly about a cutoff of 420 eV, with Gaussian smearing of 0.2 eV, and energies are taken to zero width. It was relaxed on 16×16×2 k-points, and its energy is on 29×29×4. The DFT code's search for lower electronic states ran on each final structure, and included magnetic ones. PBEsol, RPBE and LDA repeated the highest points and the end as single points on r²SCAN's structures, at 330, 330 and 330 eV. The structures were scaled by 0.990 for PBEsol, 1.018 for RPBE and 0.981 for LDA, which brings the pure host to that functional's own volume. There is no spin–orbit coupling, and no vibration or temperature. Neighbours are listed out to 3.56 Å, or to 1.22 times the nearest one's distance if that is more.", "known_errors": "The energy of slip hasn't been checked against measurements. Cells half as long again moved six curves' tops by 0.3% on average. A search on a wider grid, with about four times the points, found no lower unbroken path for any of 20 curves drawn at random.", "geometry_r2SCAN": {"vector_in_the_printed_cells_ang": [1.458, 0.842, 0.0], "its_length_ang": 1.684, "gap_between_the_atomic_planes_ang": 2.381}, "straight_path": {"highest_energy_mJ_per_m2": {"r2SCAN": 76.1, "PBEsol": 91.4, "RPBE": 66.1, "LDA": 92.7}, "agreement": "The methods agree on the sign. They span 26.6, or 33% of their mean size.", "its_share_of_the_vector": 0.55, "steepest_slope_r2SCAN_GPa": 1.34, "curve_r2SCAN": {"share_of_the_vector": [0.1, 0.2, 0.3, 0.4, 0.5, 0.55, 0.6, 0.7, 0.8, 0.9, 1.0], "energy_mJ_per_m2": [10.6, 32.0, 52.7, 67.5, 75.1, 76.1, 75.2, 67.8, 54.3, 38.8, 31.0], "restoring_stress_GPa": [1.12, 1.33, 1.08, 0.66, 0.22, 0.0, -0.22, -0.63, -0.9, -0.79, 0.0], "expansion_along_the_normal_ang": [0.01, 0.04, 0.06, 0.08, 0.09, 0.09, 0.09, 0.08, 0.07, 0.06, 0.04], "shortest_distance_across_the_plane_ang": ["Au–Au 2.88", "Au–Au 2.86", "Au–Au 2.86", "Au–Au 2.85", "Au–Au 2.85", "Au–Au 2.86", "Au–Au 2.86", "Au–Au 2.87", "Au–Au 2.88", "Au–Au 2.90", "Au–Au 2.94"]}, "at_the_highest_point_r2SCAN": {"on_the_coarser_mesh_mJ_per_m2": 83.5, "nearest_inequivalent_atoms": [{"element": "Au", "height_ang": -3.62, "neighbours_ang": "9 Au at 2.916, 3 Au at 2.924", "bader_charge_e": 0.0}, {"element": "Au", "height_ang": -1.23, "neighbours_ang": "2 Au at 2.857, 6 Au at 2.916, 3 Au at 2.924, 1 Au at 3.462", "bader_charge_e": 0.0}], "cell_ang": [[2.916, 0.0, 0.0], [1.458, 2.526, 0.0], [0.802, 0.463, 21.524]], "atoms_ang": ["Au 1.458 0.842 1.140", "Au 2.916 1.684 3.521", "Au 4.375 2.526 5.902", "Au 1.458 0.842 8.293", "Au 3.718 2.147 10.747", "Au 0.802 0.463 13.138", "Au 2.260 1.305 15.519", "Au 3.718 2.147 17.900", "Au 0.802 0.463 20.282"]}}, "energy_at_the_straight_path's_end_mJ_per_m2": {"r2SCAN": 31.0, "PBEsol": 31.5, "RPBE": 25.5, "LDA": 32.0}, "perfect_crystal_r2SCAN": {"space_group": "Fm-3m (225)", "unstrained_cell_to_which_the_indices_refer": {"a_ang": 4.124, "b_ang": 4.124, "c_ang": 4.124, "alpha": 90.0, "beta": 90.0, "gamma": 90.0}, "bulk_modulus_at_fixed_shape_and_sites_GPa": 154, "atoms": [{"element": "Au", "neighbours_ang": "12 Au at 2.916", "bader_charge_e": 0.0}]}, "run_times": ["r²SCAN relaxation of the perfect crystal, in the DFT code (1 atoms): 12 s on 8 vCPUs (AMD EPYC).", "a search of paths of slip on the learned potential PET-MAD (5 atoms): 28 s on 16 vCPUs (Intel Xeon).", "r²SCAN single points of the perfect crystal, in the DFT code (9 atoms): 137 s on 8 vCPUs (AMD EPYC).", "r²SCAN relaxations and single points along a slip, in the DFT code, 2 runs (9 atoms): 99 to 1,285 s each on 16 vCPUs (AMD EPYC).", "r²SCAN relaxations and single points along a slip, in the DFT code, in which at least one calculation stopped for want of memory (9 atoms): 1,604 s on 16 vCPUs (Intel Xeon).", "PBEsol search for the perfect crystal's volume, in the DFT code (1 atoms): 5 s on 8 vCPUs (AMD EPYC).", "PBEsol single points on r²SCAN's structures, in the DFT code (9 atoms): 272 s on 16 vCPUs (Intel Xeon).", "RPBE search for the perfect crystal's volume, in the DFT code (1 atoms): 5 s on 8 vCPUs (AMD EPYC).", "RPBE single points on r²SCAN's structures, in the DFT code (9 atoms): 363 s on 16 vCPUs (Intel Xeon).", "LDA search for the perfect crystal's volume, in the DFT code (1 atoms): 4 s on 8 vCPUs (AMD EPYC).", "LDA single points on r²SCAN's structures, in the DFT code (9 atoms): 202 s on 16 vCPUs (Intel Xeon)."]}